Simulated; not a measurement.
{"formula": "Y5Sn3Se", "space_group": "P6_3/mcm", "property": "plasma frequency and Fermi velocity", "method": {"name": "r²SCAN", "program": "The DFT code and BoltzTraP2 26.3.1", "known_error": "In our tests on 28 metals, its plasma frequencies missed the measured ones by 13% in the median and were mostly too high, most of all in the magnets Fe and FeSn, at 1.7 and 2.6 times the measured."}, "notes": ["BoltzTraP2 interpolated the bands from 616 irreducible k-points. The sums over the Fermi surface are at 300 K, without spin–orbit coupling. The plasma frequency is Drude's, unscreened. All electrons are taken to have one mean free path λ, which isn't calculated. Correlations that make electrons heavier are left out.", "These are the figures of the magnetic order that is given, and can change much with that order."], "caution": "The crystal's structure or ground state is in some doubt; see the notes after the results.", "structure": {"cell": {"a": 9.085, "c": 6.772}, "sites": [["Y", "4d", "1/3", "2/3", 0], ["Y", "6g", 0.252, 0, 0.25], ["Sn", "6g", 0.6033, 0, 0.25], ["Se", "2b", 0, 0, 0]], "relaxed_in": "r²SCAN", "starting_structure": "a guess, made by putting other elements into another crystal's structure, and relaxing or resizing it with learned potentials"}, "values": {"plasma_frequency_eV": 1.55, "rms_fermi_velocity_1e5_m_per_s": 2.2, "resistivity_times_mean_free_path_1e-16_ohm_m2": 49.1, "lowest_plasma_frequency_eV": 1.49, "highest_plasma_frequency_eV": 1.68, "resistivity_times_mean_free_path_along_best_axis_1e-16_ohm_m2": 37.6, "resistivity_times_mean_free_path_along_worst_axis_1e-16_ohm_m2": 57.9, "spin_polarisation_of_current_percent": 13}, "ground_state": {"method": "r²SCAN", "program": "dft", "energy_above_hull_meV_per_atom": 0, "magnetic_order": "ferromagnetic", "kind_of_order_is_decided_in_this_method": false}, "notes_on_the_results": {"notes": ["The plasma frequency is 1.49 eV in the ab plane and 1.68 along c, with a root mean square of 1.55.", "The resistivity times λ is 57.9 × 10⁻¹⁶ Ω m² in the ab plane and 37.6 along c, with a harmonic mean of 49.1.", "The mean plasma frequency is 1.17 eV for the majority spin and 1.02 eV for the minority spin, which add in squares. In these sums the two spins have 0.29 and 0.22 states per eV and atom, with root-mean-square velocities of 2.20 and 2.20 × 10⁵ m/s. With one relaxation time, the current's spin polarisation is 13%, in favour of the majority spin.", "The remaining notes are on the crystal's structure and ground state.", "The magnetic order is undecided, since the lowest states are too close to rank with confidence. DFT often gives a metal weak moments that the real one lacks, so this one's may not be real."]}, "run_times": {"this_property": ["r²SCAN single point with band energies, 9 runs (18 atoms, 288 k-points, spin-polarised): from 78 s (bands at 60 k-points) to 4.3 min (bands at 320 k-points) on 16 vCPUs (AMD EPYC), summing to 20 min.", "BoltzTraP2, band interpolation and Boltzmann transport, 5 runs (18 atoms, 18 bands): from 4 s (20 irreducible k-points) to 10 s (616 irreducible k-points) on 4 vCPUs (AMD EPYC), summing to 27 s.", "Together these used 5.3 vCPU-hours."]}}